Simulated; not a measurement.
{"series": "Wet etching by HF₂⁻, with 6 further water molecules: Si–OSiH₃, with OH or F on the centre", "what_changes": "the number of F groups on the centre", "about": "These values are gathered from the members' own records, and the series may have further members that aren't given here. A pair of members is compared in the methods that have both. The methods disagree on it if two put it in opposite orders, each by more than any stated margin, and it's otherwise too close to tell if one is within that margin. Signs are counted likewise. A percentage is null where the mean size is within the margin. Agreement between methods doesn't show that they're right.", "quantities": [{"quantity": "the free-energy barrier at 25 °C, in kJ/mol, as the largest rise from the separate reactants, their complex or an intermediate", "methods_and_checks": ["Each cluster is a free molecule, whose name gives the bond that breaks after a dash, or as atoms 1 and 2 of its SMILES, and one step's rate isn't a film's etch rate. The functionals' values are def2-TZVPD single points by PySCF 2.15.1, in SMD water unless another continuum is named, on B3LYP-D4's structures, which a learned potential proposed, and with B3LYP-D4's vibrations. Any CCSD(T) is Psi4 1.11's DLPNO, with MP2's correction to the basis limit and ωB97M-V's solvation. The separate reactants are the cluster alone, and the etchant with its waters, each at 1 mol/L but for water, which is pure. Every method's barrier is along the path whose top is the lowest found by ωB97M-V, though it may start from a minimum beside that path, and every method's highest free energy is on that same path, which needn't be the lowest by the other methods. These calculations missed their check against measurements. ωB97M-V's barriers are 13 kJ/mol (17%) off on average for molecules in water, and order 49 of 53 clearly different pairs rightly, but its differences are about as far off as the measured ones are large. Against films' etch rates it's 27 kJ/mol (30%) off for Si, Ge and their compounds, and 44 (54%) too low for metals' oxides. It orders only 24 of 35 clear pairs of films rightly, and wrongly makes nitride faster than silica in dilute HF, and Ge slower than Si in H₂O₂."], "members": [{"member": "Si(OH)₃–OSiH₃", "note": "Associative.", "ωB97M-V": 56.1, "PBE0-D3(BJ)": 54.6, "r²SCAN-D4": 45.8, "LC-ωPBE-D3(BJ)": 58.1, "ωB97M-V in C-PCM": 60.8}, {"member": "Si(OH)₂F–OSiH₃", "note": "Associative.", "ωB97M-V": 37.1, "PBE0-D3(BJ)": 37.5, "r²SCAN-D4": 29.7, "LC-ωPBE-D3(BJ)": 38.5, "ωB97M-V in C-PCM": 42.9}, {"member": "Si(OH)F₂–OSiH₃", "note": "Associative.", "ωB97M-V": 29.2, "PBE0-D3(BJ)": 37.0, "r²SCAN-D4": 24.5, "LC-ωPBE-D3(BJ)": 33.4, "ωB97M-V in C-PCM": 35.5}, {"member": "SiF₃–OSiH₃", "note": "Associative.", "ωB97M-V": 29.4, "PBE0-D3(BJ)": 36.3, "r²SCAN-D4": 31.5, "LC-ωPBE-D3(BJ)": 31.8, "ωB97M-V in C-PCM": 35.3}], "agreement": {"margin": 4.0, "all methods": {"on_each_member's_sign": {"agree": 4, "disagree": 0}, "on_each_pair's_order": {"agree": 3, "disagree": 0, "too_close_to_tell": 3}}, "PBE0-D3(BJ) against ωB97M-V": {"on_each_member's_sign": {"agree": 4, "disagree": 0}, "on_each_pair's_order": {"agree": 3, "disagree": 0, "too_close_to_tell": 3}, "mean_difference": 3.4, "mean_absolute_difference_as_percent_of_the_mean_size": 10.9, "mean_absolute_difference_in_changes_between_members_as_percent_of_their_mean_size": 38.9}, "r²SCAN-D4 against ωB97M-V": {"on_each_member's_sign": {"agree": 4, "disagree": 0}, "on_each_pair's_order": {"agree": 4, "disagree": 0, "too_close_to_tell": 2}, "mean_difference": -5.08, "mean_absolute_difference_as_percent_of_the_mean_size": 16.1, "mean_absolute_difference_in_changes_between_members_as_percent_of_their_mean_size": 45.1}, "LC-ωPBE-D3(BJ) against ωB97M-V": {"on_each_member's_sign": {"agree": 4, "disagree": 0}, "on_each_pair's_order": {"agree": 5, "disagree": 0, "too_close_to_tell": 1}, "mean_difference": 2.5, "mean_absolute_difference_as_percent_of_the_mean_size": 6.6, "mean_absolute_difference_in_changes_between_members_as_percent_of_their_mean_size": 10.0}, "ωB97M-V in C-PCM against ωB97M-V": {"on_each_member's_sign": {"agree": 4, "disagree": 0}, "on_each_pair's_order": {"agree": 5, "disagree": 0, "too_close_to_tell": 1}, "mean_difference": 5.67, "mean_absolute_difference_as_percent_of_the_mean_size": 15.0, "mean_absolute_difference_in_changes_between_members_as_percent_of_their_mean_size": 5.5}}}, {"quantity": "the path's highest free energy above the separate reactants at 25 °C, in kJ/mol", "methods_and_checks": ["Each cluster is a free molecule, whose name gives the bond that breaks after a dash, or as atoms 1 and 2 of its SMILES, and one step's rate isn't a film's etch rate. The functionals' values are def2-TZVPD single points by PySCF 2.15.1, in SMD water unless another continuum is named, on B3LYP-D4's structures, which a learned potential proposed, and with B3LYP-D4's vibrations. Any CCSD(T) is Psi4 1.11's DLPNO, with MP2's correction to the basis limit and ωB97M-V's solvation. The separate reactants are the cluster alone, and the etchant with its waters, each at 1 mol/L but for water, which is pure. Every method's barrier is along the path whose top is the lowest found by ωB97M-V, though it may start from a minimum beside that path, and every method's highest free energy is on that same path, which needn't be the lowest by the other methods. These calculations missed their check against measurements. ωB97M-V's barriers are 13 kJ/mol (17%) off on average for molecules in water, and order 49 of 53 clearly different pairs rightly, but its differences are about as far off as the measured ones are large. Against films' etch rates it's 27 kJ/mol (30%) off for Si, Ge and their compounds, and 44 (54%) too low for metals' oxides. It orders only 24 of 35 clear pairs of films rightly, and wrongly makes nitride faster than silica in dilute HF, and Ge slower than Si in H₂O₂."], "members": [{"member": "Si(OH)₃–OSiH₃", "ωB97M-V": 56.1, "PBE0-D3(BJ)": 54.6, "r²SCAN-D4": 45.8, "LC-ωPBE-D3(BJ)": 58.1, "ωB97M-V in C-PCM": 60.8}, {"member": "Si(OH)₂F–OSiH₃", "ωB97M-V": 37.1, "PBE0-D3(BJ)": 37.5, "r²SCAN-D4": 29.7, "LC-ωPBE-D3(BJ)": 38.5, "ωB97M-V in C-PCM": 42.9}, {"member": "Si(OH)F₂–OSiH₃", "ωB97M-V": 29.2, "PBE0-D3(BJ)": 37.0, "r²SCAN-D4": 24.4, "LC-ωPBE-D3(BJ)": 33.4, "ωB97M-V in C-PCM": 35.0}, {"member": "SiF₃–OSiH₃", "ωB97M-V": 29.4, "PBE0-D3(BJ)": 36.3, "r²SCAN-D4": 31.5, "LC-ωPBE-D3(BJ)": 31.8, "ωB97M-V in C-PCM": 35.3}], "agreement": {"margin": 4.0, "all methods": {"on_each_member's_sign": {"agree": 4, "disagree": 0}, "on_each_pair's_order": {"agree": 3, "disagree": 0, "too_close_to_tell": 3}}, "PBE0-D3(BJ) against ωB97M-V": {"on_each_member's_sign": {"agree": 4, "disagree": 0}, "on_each_pair's_order": {"agree": 3, "disagree": 0, "too_close_to_tell": 3}, "mean_difference": 3.4, "mean_absolute_difference_as_percent_of_the_mean_size": 10.9, "mean_absolute_difference_in_changes_between_members_as_percent_of_their_mean_size": 38.9}, "r²SCAN-D4 against ωB97M-V": {"on_each_member's_sign": {"agree": 4, "disagree": 0}, "on_each_pair's_order": {"agree": 4, "disagree": 0, "too_close_to_tell": 2}, "mean_difference": -5.1, "mean_absolute_difference_as_percent_of_the_mean_size": 16.2, "mean_absolute_difference_in_changes_between_members_as_percent_of_their_mean_size": 45.0}, "LC-ωPBE-D3(BJ) against ωB97M-V": {"on_each_member's_sign": {"agree": 4, "disagree": 0}, "on_each_pair's_order": {"agree": 5, "disagree": 0, "too_close_to_tell": 1}, "mean_difference": 2.5, "mean_absolute_difference_as_percent_of_the_mean_size": 6.6, "mean_absolute_difference_in_changes_between_members_as_percent_of_their_mean_size": 10.0}, "ωB97M-V in C-PCM against ωB97M-V": {"on_each_member's_sign": {"agree": 4, "disagree": 0}, "on_each_pair's_order": {"agree": 5, "disagree": 0, "too_close_to_tell": 1}, "mean_difference": 5.55, "mean_absolute_difference_as_percent_of_the_mean_size": 14.6, "mean_absolute_difference_in_changes_between_members_as_percent_of_their_mean_size": 4.1}}}]}